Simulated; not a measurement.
{"series": "Wet etching by H₃O⁺ (hydrolysis), with 3 further water molecules: Si(SiH₃)–SiH₃, with OH or F on the centre", "what_changes": "the number of F groups on the centre", "about": "These values are gathered from the members' own records, and the series may have further members that aren't given here. A pair of members is compared in the methods that have both. The methods disagree on it if two put it in opposite orders, each by more than any stated margin, and it's otherwise too close to tell if one is within that margin. Signs are counted likewise. A percentage is null where the mean size is within the margin. Agreement between methods doesn't show that they're right.", "quantities": [{"quantity": "the free-energy barrier at 25 °C, in kJ/mol, as the largest rise from the separate reactants, their complex or an intermediate", "methods_and_checks": ["Each cluster is a free molecule, whose name gives the bond that breaks after a dash, or as atoms 1 and 2 of its SMILES, and one step's rate isn't a film's etch rate. The functionals' values are def2-TZVPD single points by PySCF 2.15.1, in SMD water unless another continuum is named, on B3LYP-D4's structures, which a learned potential proposed, and with B3LYP-D4's vibrations. Any CCSD(T) is Psi4 1.11's DLPNO, with MP2's correction to the basis limit and ωB97M-V's solvation. The separate reactants are the cluster alone, and the etchant with its waters, each at 1 mol/L but for water, which is pure. Every method's barrier is along the path whose top is the lowest found by ωB97M-V, though it may start from a minimum beside that path, and every method's highest free energy is on that same path, which needn't be the lowest by the other methods. These calculations missed their check against measurements. ωB97M-V's barriers are 13 kJ/mol (17%) off on average for molecules in water, and order 49 of 53 clearly different pairs rightly, but its differences are about as far off as the measured ones are large. Against films' etch rates it's 27 kJ/mol (30%) off for Si, Ge and their compounds, and 44 (54%) too low for metals' oxides. It orders only 24 of 35 clear pairs of films rightly, and wrongly makes nitride faster than silica in dilute HF, and Ge slower than Si in H₂O₂.", "H₃O⁺ has to stay beside the bond, and one of its own few waters attacks, so its barrier is probably higher than in a bath. ", "Water's own path also runs in such a bath, so a barrier above water's doesn't mean that this etchant slows the step."], "members": [{"member": "Si(SiH₃)(OH)₂–SiH₃", "note": "Direct.", "PBE0-D3(BJ)": 135.3, "r²SCAN-D4": 132.1, "LC-ωPBE-D3(BJ)": 152.3, "CCSD(T)": 150.5, "ωB97M-V in C-PCM": 155.9}, {"member": "Si(SiH₃)F₂–SiH₃", "note": "Direct.", "PBE0-D3(BJ)": 152.2, "r²SCAN-D4": 146.8, "LC-ωPBE-D3(BJ)": 167.6, "CCSD(T)": 165.4, "ωB97M-V in C-PCM": 174.9}]}, {"quantity": "the path's highest free energy above the separate reactants at 25 °C, in kJ/mol", "methods_and_checks": ["Each cluster is a free molecule, whose name gives the bond that breaks after a dash, or as atoms 1 and 2 of its SMILES, and one step's rate isn't a film's etch rate. The functionals' values are def2-TZVPD single points by PySCF 2.15.1, in SMD water unless another continuum is named, on B3LYP-D4's structures, which a learned potential proposed, and with B3LYP-D4's vibrations. Any CCSD(T) is Psi4 1.11's DLPNO, with MP2's correction to the basis limit and ωB97M-V's solvation. The separate reactants are the cluster alone, and the etchant with its waters, each at 1 mol/L but for water, which is pure. Every method's barrier is along the path whose top is the lowest found by ωB97M-V, though it may start from a minimum beside that path, and every method's highest free energy is on that same path, which needn't be the lowest by the other methods. These calculations missed their check against measurements. ωB97M-V's barriers are 13 kJ/mol (17%) off on average for molecules in water, and order 49 of 53 clearly different pairs rightly, but its differences are about as far off as the measured ones are large. Against films' etch rates it's 27 kJ/mol (30%) off for Si, Ge and their compounds, and 44 (54%) too low for metals' oxides. It orders only 24 of 35 clear pairs of films rightly, and wrongly makes nitride faster than silica in dilute HF, and Ge slower than Si in H₂O₂.", "H₃O⁺ has to stay beside the bond, and one of its own few waters attacks, so its barrier is probably higher than in a bath. ", "Water's own path also runs in such a bath, so a barrier above water's doesn't mean that this etchant slows the step."], "members": [{"member": "Si(SiH₃)(OH)₂–SiH₃", "PBE0-D3(BJ)": 135.3, "r²SCAN-D4": 132.1, "LC-ωPBE-D3(BJ)": 152.3, "CCSD(T)": 150.5, "ωB97M-V in C-PCM": 155.9}, {"member": "Si(SiH₃)F₂–SiH₃", "PBE0-D3(BJ)": 152.2, "r²SCAN-D4": 146.8, "LC-ωPBE-D3(BJ)": 167.6, "CCSD(T)": 165.4, "ωB97M-V in C-PCM": 174.9}]}]}